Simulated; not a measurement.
{"film": "amorphous In–Ga–Zn oxide (In:Ga:Zn = 3:1:2)", "defect": "two H in an oxygen vacancy", "series": "Pairs of H in oxygen vacancies in amorphous In–Ga–Zn oxide (In:Ga:Zn = 3:1:2), from site to site", "method": "Plane-wave PAW DFT in our DFT code, at the one k-point (¼, ¼, ¼) and at the film's own fixed lattice. r²SCAN found the structures, with the middle of a smooth cutoff at 330 eV in the searches and then at 540 eV. HSE06, DD-PBE0 and HISS are single points at those structures, at 510 eV. DD-PBE0 has 1/ε∞ = 0.26 of exact exchange, by the film's calculated ε∞, and HISS is a double range-separated hybrid. An even number of electrons was relaxed without spin, and then tested for a lower magnetic state in r²SCAN, but in the hybrids only at saddles with a narrow gap. \"HSE06, relaxed\" is no single point, but has each structure converged again in HSE06. At each charge DFT relaxed starting structures about the site, and for a full shell that stayed there a learned potential proposed more. The lowest form at the site was taken, which needn't be the lowest in the cell. Where hops were searched, it then settled, step by step, into any lower minimum that it reaches with its electrons kept, either over less than 0.2 eV or, if that minimum is no hop away, by a way no higher than its lowest hop. Values are for the settled form unless they say otherwise. At charge 0 only forms with both H on metals were searched, and others may lie lower. At +2, which was searched less widely, the pair is H₂, or one H on metal with a hydroxyl near it. A hop moves an O or H by over 1.5 Å to another site, or changes what an H is bonded to. It keeps any trapped electrons at every minimum and saddle on its way, and in r²SCAN has a barrier back of at least 0.15 eV. Its barrier is r²SCAN's highest saddle over the start, with no zero-point energy or correction for images. Where it has several, those within 0.1 eV of that one were tested too, and some lower ones, as where its prefactor is large. Its rate adds the waiting time over any of them that lengthens the wait by a quarter or more in some method. An untested one may still be the slowest. A rate is along that one way, and counts no time in any minimum but the start. A hop's end may fall further. A single hop may be undone, so these aren't the activation energies of diffusion. Climbing-image nudged elastic bands (NEBs) ran towards the likeliest neighbouring minima. A saddle was sought at each hump, and any that converged was relaxed down both sides, until saddles, or NEBs with no hump, joined the two ends, or a few rounds had run. The lowest hops found are given, with each sort of end in turn. Rates are from harmonic transition-state theory with quantum modes and no thermal expansion, times Skodje and Truhlar's tunnelling factor for a parabolic barrier. A prefactor is one saddle's rate divided by exp(−barrier/kT), so it includes the zero-point energy, which the barrier leaves out. Every method's rate has r²SCAN's prefactor, in which any other mode within 15 cm⁻¹ of zero counts as 15. The modes are the whole cell's, at the lower cutoff. Structures and charges are r²SCAN's. In, Ga and Zn count as bonded to O within 2.65, 2.35 and 2.5 Å, and to H within 2.45, 2.2 and 2.25. A bond to O is broken or made if it passes that by 0.15 Å on both sides. Coordinates are in Å from the O, the vacant site, the H or the middle of two H.", "film's_making": "The film is modelled by 7 cubic, periodic and stoichiometric cells of 168 atoms, with no surface and no hydrogen of their own. A learned potential cooled each from a melt, at 10 K/ps from 1,900 to 700 K, at no pressure. 1 more of this film's cells was dropped for beginning to crystallise. r²SCAN relaxed the cells to zero pressure, though a cube keeps a shear stress of about 1 GPa, and aged them: it put a vacancy (neutral, and +2) or a proton at each O, or a hydride beside each metal atom, relaxed, undid that and relaxed again, and kept any form that was over 0.04 eV lower with no O–O or metal–metal bond. A wider search can still find lower ones. A sputtered or ALD film isn't made so, and its structure may differ.", "known_errors": "At 34 sites r²SCAN's search was repeated with twice the effort and another seed. Of their 50 lowest barriers, 37 stayed within 0.05 eV. The rest moved by a median of 24%, and three several-fold, mostly as the defect began in another form. At the full cutoff and with opposite finite differences, 12 hops' r²SCAN prefactors moved by 0.08 of a decade (root mean square; 20%), but the harmonic approximation itself wasn't tested. Converged again in cells eight times as large, in r²SCAN at the lower cutoff, 61 barriers moved by 0.10 eV (root mean square; 12% of their mean), and most where the defect rearranges the film widely. Nine more had saddles whose filled level lay over r²SCAN's conduction edge or within 0.3 eV of it, and at least four of those ionised. Even with their electrons kept at the defect, the nine fell by 25% on average (17% in HSE06 at those structures), and two by over 75%. At the same structures, 31 r²SCAN barriers differed in VASP by 0.05 eV (root mean square; 6%). Against the RPA at the same structures, 36 barriers of defects with H were on average 12% lower in r²SCAN, and 7 to 8% in HSE06 and DD-PBE0, while HISS's scattered by 12%. For 24 of bare vacancies, the root mean square difference was 5% in HSE06 and DD-PBE0, 10% in r²SCAN and 14% in HISS.", "lab_check": "We found no measured barrier or rate that is known to be this defect's, so these values are unchecked. Models of films' anneals and transistors' drift that were built on like calculations have missed their tests against measurements.", "cell": {"atoms": "In36 Ga12 Zn24 O96", "side_Å": 12.86, "film's_density_g/cm³": 6.19}, "site": "cell 6, site 148 (InZn2), an O that was chosen at random, apart from its cell's others", "charges": [{"charge": "0", "start": {"vacant_O_site_in_the_perfect_film": {"its_metals_(and_how_many_O_each_has)": "Zn at 1.93 Å (4 O), Zn at 1.94 Å (4 O), In at 2.05 Å (6 O)", "Bader_charge_e": -1.28, "electron's_potential_energy_over_the_mean_at_O_eV": 0.22}, "hydrogen_is": "two H on metals", "hydrogen": [{"nearest_O_Å": 2.831, "its_metals": "Zn at 1.66 Å (3 O), In at 1.88 Å (5 O)", "other_H_Å": 2.307, "Bader_charge_e": -0.44}, {"nearest_O_Å": 2.42, "its_metals": "Zn at 1.62 Å (3 O), In at 2.07 Å (6 O)", "other_H_Å": 2.307, "Bader_charge_e": -0.48}]}, "search": "31 relaxations at neighbouring places, 19 NEBs and 25 saddles", "ionising": "It can give electrons to the conduction band, as it becomes one H on metal and a hydroxyl. In r²SCAN the lowest such way found has its top 1.64 eV over the start. That is only an upper bound, and has no rate, since the band lies well over its true edge at this k-point.", "hops": [{"hop": "H moves among the metals", "saddles_on_the_way": 2, "at_the_highest": "a rearrangement on the way", "H_moves_Å": [0.77, 2.83], "film's_change": {"furthest_move": "O by 0.66 Å", "move_over_0.5_Å": "2 O", "bonds_broken": "1 In–O"}, "saddle": {"its_unstable_mode_moves_most": "H", "hydrogen": [{"nearest_O_Å": 2.556, "its_metals": "Zn at 1.70 Å (3 O), Zn at 1.73 Å (3 O), In at 2.16 Å (5 O)", "other_H_Å": 2.192, "Bader_charge_e": -0.48}, {"nearest_O_Å": 2.449, "its_metals": "In at 2.07 Å (5 O), In at 2.16 Å (5 O)", "other_H_Å": 2.192, "Bader_charge_e": -0.51}], "atoms_within_3.5_Å_of_the_moving_H_xyz": "H 0.00 0.00 0.00; In -0.52 1.69 -1.08; In 0.69 -1.91 0.71; H -1.34 -1.32 1.12; O 1.67 1.33 -1.20; Zn -2.37 -0.84 -0.18; Ga 2.26 1.24 0.55; O 2.41 -0.56 1.11; Ga 1.45 -0.17 -2.30; O 1.39 -1.85 -1.50; O -2.47 1.03 -0.72; O -0.30 0.09 -2.77; O 1.36 1.57 2.19; Zn -1.54 -0.60 2.65; O -0.81 3.17 0.49", "imaginary_wavenumber_cm⁻¹": 167}, "end": {"hydrogen_is": "two H on metals", "hydrogen": [{"nearest_O_Å": 2.862, "its_metals": "Zn at 1.82 Å (3 O), Zn at 1.85 Å (3 O), In at 2.00 Å (5 O)", "other_H_Å": 2.296, "Bader_charge_e": -0.48}, {"nearest_O_Å": 2.418, "its_metals": "In at 1.86 Å (5 O), Ga at 2.00 Å (4 O)", "other_H_Å": 2.296, "Bader_charge_e": -0.49}]}, "end_over_the_start_eV": {"r²SCAN": 0.41, "HSE06": 0.51, "DD-PBE0": 0.53, "HISS": 0.69, "HSE06, relaxed": 0.52}, "barrier_eV": {"r²SCAN": 0.57, "HSE06": 0.66, "DD-PBE0": 0.68, "HISS": 0.87, "HSE06, relaxed": 0.68}, "barrier's_range_across_methods": {"eV": 0.31, "percent_of_their_mean": 44}, "zero-point_change_eV": -0.1, "other_saddles_that_slow_it": [{"over_r²SCAN's_highest_eV": {"r²SCAN": -0.01, "HSE06": -0.1, "DD-PBE0": -0.12, "HISS": -0.28}, "imaginary_wavenumber_cm⁻¹": 167, "zero-point_change_eV": -0.04, "prefactor_THz": {"100 °C": 17.0, "250 °C": 16.0, "400 °C": 16.0}}], "rates": {"100 °C": {"prefactor_THz": 61.0, "log10_of_the_rate_per_second": {"r²SCAN": 5.6, "HSE06": 4.8, "DD-PBE0": 4.5, "HISS": 2.0, "HSE06, relaxed": 4.6}, "range_in_decades": 3.6, "H's_rate_over_D's": 1.3}, "250 °C": {"prefactor_THz": 33.0, "log10_of_the_rate_per_second": {"r²SCAN": 7.6, "HSE06": 7.0, "DD-PBE0": 6.9, "HISS": 5.1, "HSE06, relaxed": 6.9}, "range_in_decades": 2.5, "H's_rate_over_D's": 1.3}, "400 °C": {"prefactor_THz": 25.0, "log10_of_the_rate_per_second": {"r²SCAN": 8.8, "HSE06": 8.3, "DD-PBE0": 8.2, "HISS": 6.8, "HSE06, relaxed": 8.2}, "range_in_decades": 1.9, "H's_rate_over_D's": 1.2}}, "notes": ["Its rates, and H's over D's (in r²SCAN), count the other saddle given too, while the barrier and the prefactor beside them are those of r²SCAN's highest alone. A height over it is from single points at both saddles, as the search left them, with spin tested only at a narrow gap. Relaxed HSE06 takes HSE06's."]}, {"hop": "from two H on metals to H₂", "saddles_on_the_way": 1, "H_moves_Å": [1.76, 0.71], "film's_change": {"furthest_move": "Zn by 0.55 Å", "move_over_0.5_Å": "1 Zn"}, "saddle": {"its_unstable_mode_moves_most": "H", "hydrogen": [{"nearest_O_Å": 3.006, "its_metals": "Zn at 2.01 Å (3 O), In at 2.03 Å (5 O)", "other_H_Å": 1.033, "Bader_charge_e": -0.11}, {"nearest_O_Å": 2.372, "its_metals": "Zn at 1.86 Å (3 O), In at 2.08 Å (5 O)", "other_H_Å": 1.033, "Bader_charge_e": -0.35}], "atoms_within_3.5_Å_of_the_moving_H_xyz": "H 0.00 0.00 0.00; H -0.26 0.64 -0.77; Zn -0.68 -0.04 1.89; In 1.24 -1.56 0.39; Zn -1.92 0.07 -1.37; O -1.41 1.78 1.97; In -0.06 2.43 -1.82; O 1.89 -1.27 -2.13; O 3.08 0.00 0.50; O 2.01 1.81 -1.66; O -3.22 -0.11 0.11; O -2.09 1.96 -1.51; O 1.94 2.10 1.58; O 0.38 -3.21 -0.91; Ga 2.86 1.78 -0.03; O -1.97 -1.58 -2.26; O -1.97 -1.44 2.40; O 0.65 -0.08 3.42", "imaginary_wavenumber_cm⁻¹": 608}, "end": {"hydrogen_is": "H₂", "hydrogen": [{"nearest_O_Å": 2.681, "its_metals": "Zn at 2.07 Å (3 O), In at 2.38 Å (4 O)", "other_H_Å": 0.767, "Bader_charge_e": -0.05}, {"nearest_O_Å": 2.015, "its_metals": "Zn at 1.99 Å (3 O)", "other_H_Å": 0.767, "Bader_charge_e": -0.02}], "trapped_electrons": {"of_the_highest_filled_level": "In with 4 O has 21% (and gains 0.75 e), Zn with 3 O has 17% (and gains 0.36 e)", "closest_of_those_metals": "In–Zn at 2.68 Å, against 3.19 in the perfect film"}}, "end_over_the_start_eV": {"r²SCAN": 0.5, "HSE06": 0.53, "DD-PBE0": 0.55, "HISS": 0.71, "HSE06, relaxed": 0.52}, "barrier_eV": {"r²SCAN": 0.92, "HSE06": 1.03, "DD-PBE0": 1.06, "HISS": 1.3, "HSE06, relaxed": 1.04}, "barrier's_range_across_methods": {"eV": 0.38, "percent_of_their_mean": 35}, "zero-point_change_eV": -0.13, "rates": {"100 °C": {"prefactor_THz": 1000.0, "log10_of_the_rate_per_second": {"HSE06": 1.1, "DD-PBE0": 0.6, "HISS": -2.5, "HSE06, relaxed": 0.9}, "range_in_decades": 3.6, "H's_rate_over_D's": 2.5}, "250 °C": {"prefactor_THz": 430.0, "log10_of_the_rate_per_second": {"HSE06": 4.7, "DD-PBE0": 4.4, "HISS": 2.1, "HSE06, relaxed": 4.6}, "range_in_decades": 2.6, "H's_rate_over_D's": 1.9}, "400 °C": {"prefactor_THz": 280.0, "log10_of_the_rate_per_second": {"HSE06": 6.8, "DD-PBE0": 6.5, "HISS": 4.7, "HSE06, relaxed": 6.6}, "range_in_decades": 2.0, "H's_rate_over_D's": 1.7}}, "notes": ["At the saddle, in r²SCAN, the highest filled level lies over the conduction edge or within 0.3 eV of it, so in a larger cell the band may take its electrons."]}, {"hop": "from two H on metals to one H on metal and a hydroxyl", "saddles_on_the_way": 4, "H_moves_Å": [1.11, 2.87], "film's_change": {"furthest_move": "O by 1.64 Å", "move_over_0.5_Å": "3 O", "bonds_broken": "1 In–O, 1 Ga–O and 1 Zn–O", "bonds_made": "1 In–O"}, "saddle": {"its_unstable_mode_moves_most": "H", "hydrogen": [{"nearest_O_Å": 1.5, "its_metals": "In at 1.85 Å (5 O), Zn at 1.88 Å (4 O)", "other_H_Å": 3.744, "Bader_charge_e": -0.12}, {"nearest_O_Å": 2.537, "its_metals": "Ga at 1.59 Å (3 O), Zn at 1.83 Å (3 O)", "other_H_Å": 3.744, "Bader_charge_e": -0.45}], "atoms_within_3.5_Å_of_the_moving_H_xyz": "H 0.00 0.00 0.00; O -0.78 1.16 -0.56; In 1.11 -1.47 0.09; Zn -0.94 0.20 1.62; Zn -2.01 0.04 -1.43; O 2.92 0.10 0.29; O 1.77 2.22 1.36; O 1.75 -1.20 -2.34; In -0.11 2.53 -1.95; O 0.43 0.07 3.17; O -1.65 1.98 1.96; O 0.66 -2.55 1.95; O 1.94 1.90 -1.89; Ga 2.72 1.88 -0.23; O -2.14 -1.28 2.19; O 0.20 -3.13 -1.14; O -3.42 0.01 -0.05", "imaginary_wavenumber_cm⁻¹": 719}, "end": {"hydrogen_is": "one H on metal and a hydroxyl", "hydrogen": [{"nearest_O_Å": 0.974, "next_O_Å": 2.62, "between_those_O_Å": 2.95, "nearest_O's_metals": "Zn at 1.91 Å (3 O), In at 2.10 Å (6 O)", "other_H_Å": 3.361, "Bader_charge_e": 0.53}, {"nearest_O_Å": 2.522, "its_metals": "Ga at 1.58 Å (3 O), Zn at 1.75 Å (3 O)", "other_H_Å": 3.361, "Bader_charge_e": -0.44}], "trapped_electrons": {"of_the_highest_filled_level": "In with 5 O has 22% (and gains 0.82 e), Zn with 3 O has 11% (and gains 0.23 e)", "closest_of_those_metals": "In–Zn at 2.82 Å, against 3.19 in the perfect film"}}, "end_over_the_start_eV": {"r²SCAN": 0.32, "HSE06": 0.37, "DD-PBE0": 0.39, "HISS": 0.64, "HSE06, relaxed": 0.38}, "barrier_eV": {"r²SCAN": 1.24, "HSE06": 1.38, "DD-PBE0": 1.41, "HISS": 1.67, "HSE06, relaxed": 1.39}, "barrier's_range_across_methods": {"eV": 0.43, "percent_of_their_mean": 30}, "zero-point_change_eV": -0.12, "other_saddles_that_slow_it": [{"over_r²SCAN's_highest_eV": {"r²SCAN": -0.34, "HSE06": -0.42, "DD-PBE0": -0.44, "HISS": -0.65}, "imaginary_wavenumber_cm⁻¹": 97, "zero-point_change_eV": -0.04, "prefactor_THz": {"100 °C": 12.0, "250 °C": 10.0, "400 °C": 9.8}}], "rates": {"100 °C": {"prefactor_THz": 3200.0, "log10_of_the_rate_per_second": {"r²SCAN": -1.3, "HSE06": -3.1, "DD-PBE0": -3.5, "HISS": -7.1, "HSE06, relaxed": -3.3}, "range_in_decades": 5.8, "H's_rate_over_D's": 2.0}, "250 °C": {"prefactor_THz": 1500.0, "log10_of_the_rate_per_second": {"r²SCAN": 3.2, "HSE06": 1.9, "DD-PBE0": 1.6, "HISS": -0.9, "HSE06, relaxed": 1.8}, "range_in_decades": 4.1, "H's_rate_over_D's": 1.6}, "400 °C": {"prefactor_THz": 1100.0, "log10_of_the_rate_per_second": {"r²SCAN": 5.6, "HSE06": 4.7, "DD-PBE0": 4.5, "HISS": 2.5, "HSE06, relaxed": 4.6}, "range_in_decades": 3.1, "H's_rate_over_D's": 1.4}}, "notes": ["Its prefactor is unusually large, as the modes are much softer at the saddle. The harmonic rate may be too high.", "Its rates, and H's over D's (in r²SCAN), count the other saddle given too, while the barrier and the prefactor beside them are those of r²SCAN's highest alone. A height over it is from single points at both saddles, as the search left them, with spin tested only at a narrow gap. Relaxed HSE06 takes HSE06's."]}]}], "note_on_the_runs": "A run of rough relaxations has up to four, with the time of all and the steps of the longest.", "run_times": ["rough r²SCAN relaxations of a search, in our DFT code, 8 runs (169 atoms): 299 to 684 s each on 8 vCPUs (AMD EPYC).", "rough r²SCAN bands, with their saddles and descents, in our DFT code, 19 runs (169 atoms): 206 to 2,891 s each on 8 vCPUs (AMD EPYC).", "r²SCAN saddle search and single point, in our DFT code, 4 runs (169 atoms): 250 to 452 s each on 8 vCPUs (AMD EPYC).", "single points in HSE06, DD-PBE0, HISS, with the search for lower states, in our DFT code, 6 runs (169 atoms): 39 to 97 s each on one H200.", "HSE06 saddle search and single point, in our DFT code, 3 runs (169 atoms): 32 to 39 s each on one H200.", "r²SCAN relaxation and single point, in our DFT code, 3 runs (169 atoms): 206 to 273 s each on 8 vCPUs (AMD EPYC).", "HSE06 relaxation and single point, in our DFT code, 3 runs (169 atoms): 24 to 32 s each on one H200.", "the whole cell's rough r²SCAN force constants, by finite differences, in our DFT code, 4 runs (169 atoms): 176 to 231 s each on one H200.", "the whole cell's rough r²SCAN force constants, by finite differences, in our DFT code, 2 runs (169 atoms): 193 to 220 s each on one H100.", "single points in r²SCAN, HSE06, DD-PBE0, HISS, with the search for lower states, in our DFT code, 4 runs (169 atoms): 40 to 47 s each on one H100."]}